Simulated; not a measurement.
{"formula": "InSeCl", "space_group": "P2_1/c", "property": "band gap", "method": {"name": "HSE06, without phonons or spin–orbit coupling, but for the values that name the coupling", "program": "dft", "known_error": "In our tests on 150 semiconductors to which it gave 1 to 4 eV, HSE06 missed the measured gap by 0.3 eV on average, and was up to about 1 eV too narrow in ionic ones."}, "structure": {"cell": {"a": 6.665, "b": 7.504, "c": 6.892, "beta": 112.87}, "sites": [["In", "4e", 0.0278, 0.1257, 0.2342], ["Se", "4e", 0.2496, 0.1199, 0.9822], ["Cl", "4e", 0.2457, 0.6232, 1.0096]], "relaxed_in": "r²SCAN+rVV10", "starting_structure": "a guess, made by putting other elements into another crystal's structure, and relaxing or resizing it with learned potentials"}, "values": {"band_gap_eV": 2.9, "gap_type": "direct", "valence_top_at": "Γ", "conduction_bottom_at": "Γ", "least_direct_gap_eV": 2.9, "band_gap_with_spin_orbit_eV": 2.85}, "ground_state": {"method": "r²SCAN+rVV10", "program": "dft", "energy_above_hull_meV_per_atom": 0, "band_gap_eV": 2.4, "magnetic_order": "none"}, "notes_on_the_results": {"notes": ["The gap with spin–orbit coupling is HSE06's, less the 0.05 eV that the coupling takes from the gap in r²SCAN on this structure."]}, "run_times": {"this_property": ["HSE06 single point with band energies (12 atoms, 36 k-points, bands at 9 k-points): 27 s on 16 vCPUs (Intel Xeon).", "r²SCAN single point, 2 runs (12 atoms): 13 s (36 k-points) and 29 s (120 k-points) on 4 vCPUs (Intel Xeon).", "r²SCAN single point with band energies (12 atoms, 36 k-points, bands at 99 k-points): 15 s on 16 vCPUs (Intel Xeon).", "r²SCAN single point with band energies, 2 runs (12 atoms, 36 k-points): 18 s (bands at 11 k-points) and 27 s (bands at 46 k-points) on 4 vCPUs (Intel Xeon).", "r²SCAN+SOC single point with band energies (12 atoms, 36 k-points, with a search for the band edges over many further k-points): 16 s on 16 vCPUs (Intel Xeon).", "Together these used 21 vCPU-minutes.", "Of these, the runs added for a study of the band edges with spin–orbit coupling (methods run: r²SCAN, r²SCAN+SOC) used 14 vCPU-minutes.", "A calculation may also rest on runs that weren't added for it."]}}